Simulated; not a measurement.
{"formula": "Ba4HoPt3O12", "space_group": "C2/m", "property": "band gap", "method": {"name": "HSE06, without phonons or spin–orbit coupling", "program": "our DFT code", "known_error": "In our tests HSE06 and r²SCAN disagreed on which magnets are half-metals, as on Co₂MnSi and Co₂FeSi, and we have no test of one spin's gap against measurement."}, "notes": ["HSE06 exaggerates a metal's splitting of the spins, and can make a half-metal of one that really has no such gap, or no moments.", "The calculation keeps the crystal's symmetry, so it could miss a gap that needs orbitals or charges to order, or atoms to pair.", "Spin–orbit coupling, which is left out, can open a gap in a partly filled 4d or 5d shell.", "The remaining notes are on the crystal's structure and ground state.", "Ho is calculated as trivalent, with its 4f electrons held in the core, so their moment and levels are left out. Its PAW file is pslibrary's, regenerated with an added f projector that was set by agreement with VASP.", "Without a U, r²SCAN can turn an insulating oxide or halide with moments into a metal.", "The ground state's values with spin–orbit coupling are our DFT code's without it, plus the changes that VASP finds in r²SCAN, since our DFT code can't add it with our PAW files that hold 4f electrons in the core.", "r²SCAN can give a metal moments that are too large, or that the real one lacks, and can choose the wrong order."], "caution": "The crystal's structure or ground state is in some doubt; see the notes after the results.", "structure": {"cell": {"a": 10.154, "b": 5.842, "c": 11.033, "beta": 113.18}, "sites": [["Ba", "4i", 0.1306, 0, 0.3719], ["Ba", "4i", 0.2768, 0, 0.8655], ["Ho", "2a", 0, 0, 0], ["Pt", "2d", 0, 0.5, 0.5], ["Pt", "4i", 0.4306, 0, 0.2331], ["O", "4i", 0.2346, 0, 0.0963], ["O", "4i", 0.3772, 0, 0.607], ["O", "8j", 0.0117, 0.2577, 0.8609], ["O", "8j", 0.1131, 0.2771, 0.6452]], "relaxed_in": "r²SCAN", "starting_structure": "a guess, made by putting other elements into another crystal's structure, and relaxing or resizing it with learned potentials"}, "values": {"band_gap_eV": 0.0, "gap_of_one_spin_eV": 3.87, "sizes_of_the_largest_moments_within_atomic_spheres_μB": {"Pt": 0.14, "O": 0.11}}, "ground_state": {"method": "r²SCAN", "program": "our DFT code", "energy_above_hull_meV_per_atom": 7, "band_gap_eV": 0.0, "band_gap_with_spin_orbit_eV": 0.0, "magnetic_order_without_4f_moments": "ferromagnetic", "kind_of_order_is_decided_in_this_method": false}, "notes_on_the_results": {"notes": ["It is a half-metal in HSE06: the majority spin has a gap of 3.87 eV, with the Fermi level about 0.3 eV above the gap's lower edge.", "In r²SCAN it isn't a half-metal.", "The remaining notes are on the crystal's structure and ground state.", "The magnetic order is undecided, since a rougher run with opposed spins, which are slight within the atomic spheres, ended near or below parallel spins and wasn't followed up.", "The ground state's Fermi level lies about 0.2 eV below a gap of about 2.3 eV, with 1 hole between them for every 20 atoms. A functional without exact exchange, or a high symmetry, can spread out a carrier that the real crystal traps."]}, "run_times": {"this_property": ["Our DFT code, HSE06 single point with band energies (20 atoms, 64 k-points, bands at 11 k-points, spin-polarised): 29 min on 16 vCPUs (Intel Xeon).", "Our DFT code, PBEsol+U single point (20 atoms, 15 k-points, spin-polarised): 50 s on 4 vCPUs (Intel Xeon).", "Our DFT code, HSE06 single point (20 atoms, 64 k-points, spin-polarised): 7.3 min on 16 vCPUs (Intel Xeon).", "Together these used 9.8 vCPU-hours."]}}